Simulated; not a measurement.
{"formula": "PN4H8At", "space_group": "P4/nbm", "property": "effective masses", "method": {"name": "r²SCAN+rVV10 without spin–orbit coupling or phonons, as the bare bands' conductivity masses, averaged over each edge's carriers at 300 K", "program": "The DFT code and BoltzTraP2 26.3.1", "known_error": "We have no test on crystals of molecules, whose masses depend strongly on the functional, and whose real carriers often hop as small polarons."}, "notes": ["A carrier's mass is the harmonic mean over directions.", "The distance to the next band is the least at one k-point, among the states within 0.1 eV of the edge.", "Spin–orbit coupling on its heavy atoms can change the masses markedly.", "The remaining notes are on the crystal's structure and ground state.", "Nearly all the compounds of At from which the hull is built are copies of like elements' compounds, so a missing competing phase is likelier than usual.", "Spin–orbit coupling, left out unless a result names it, is strong in At. In our r²SCAN tests it raised four astatides' formation energies by 0.2 eV per At atom, lowered KAtF₄'s by as much, and narrowed the astatides' gaps by up to 0.9 eV.", "In a crystal of molecules, the gap in r²SCAN+rVV10 was typically 35 to 45% narrower than by G₀W₀ in our tests.", "With spin–orbit coupling a gap in r²SCAN+rVV10 is usually too narrow, so it needn't be nearer the real one than the gap without."], "structure": {"origin_choice": 2, "cell": {"a": 8.63, "c": 4.738}, "sites": [["P", "2c", 0.75, 0.25, 0], ["N", "8m", 0.1315, 0.8685, 0.1547], ["H", "16n", 0.0294, 0.6699, 0.7654], ["At", "2b", 0.25, 0.25, 0.5]], "relaxed_in": "r²SCAN+rVV10", "starting_structure": "a guess, made by putting other elements into another crystal's structure, with its cell estimated from like compounds, by learned potentials and a fit to DFT's volumes"}, "values": {"electron_mass_mₑ": 0.38, "electron_density_of_states_mass_mₑ": 0.38, "effective_density_of_conduction_states_at_300_K_per_cm3": 5.8e+18, "conduction_bottom_at": "Γ", "distance_to_the_next_conduction_band_eV": 1.47, "hole_mass_mₑ": 1.4, "hole_masses_by_direction_mₑ": {"in the ab plane": 7.6, "along c": 0.53}, "hole_density_of_states_mass_mₑ": 2.5, "effective_density_of_valence_states_at_300_K_per_cm3": 9.6e+19, "valence_top_at": "Γ", "distance_to_the_next_valence_band_eV": 0.0}, "ground_state": {"method": "r²SCAN+rVV10", "program": "dft", "energy_above_hull_meV_per_atom": 12, "magnetic_order": "none"}, "run_times": {"this_property": ["r²SCAN+rVV10 single point with band energies, 6 runs (28 atoms, 24 k-points): from 10 s (bands at 24 k-points) to 43 s (bands at 320 k-points) on 16 vCPUs, summing to 2.2 min.", "BoltzTraP2, band interpolation and Boltzmann transport (28 atoms, 3 bands, 226 irreducible k-points): 5 s on 4 vCPUs (Intel Xeon).", "Together these used 36 vCPU-minutes."]}}